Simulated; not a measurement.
{"material": "I-42m Zr₃GeO₈(001) on P-3m1 CaCd₂P₂(0001)", "family": "junctions of semiconductors and insulators", "design": {"substrate": "CaCd2P2", "film": "Zr3GeO8", "fit": 1}, "method": "One abrupt interface between two stoichiometric slabs in vacuum, at 0 K, with the film strained to the substrate. The bulk runs that line the slabs up are on that build too, but HSE06's edges are from an earlier one, and keep the places that they have there against the middle of r²SCAN+rVV10's gap. Indices are on the axes of each space group's standard setting. Each crystal was relaxed beforehand in r²SCAN+rVV10 in VASP. The learned potential PET-MAD ranked its faces and endings, and with D3 chose the arrangement, and but for magnetic metals and some other magnets set the film's thinning and inner displacements and each slab's far face, which DFT at first holds as they are. On earlier builds of our DFT code (PAW, 480 eV, dipole correction), r²SCAN+rVV10 first relaxed up to 6 Å on each side of the interface, and the same atoms of each slab alone, for up to three pairs of endings. The reported pair is the one that then had the highest work of separation less the cost of its two cuts, which is the potential's less what the bare slabs gain in DFT. Our DFT code's own optimiser moved every atom of the film, in the joined cell and alone, and the substrate's outer layers in the joined cell. The bare substrate stayed as it was. Band edges are those of the unstrained bulk crystals in HSE06, plus any spin–orbit shift, lined up by the atoms' potentials in each slab's middle, and followed to the interface along any field there. The spin–orbit shifts of CaCd₂P₂ and Zr₃GeO₈ are from r²SCAN in VASP.", "check_against_measurements": {"summary": "The valence offsets were compared with published measurements on 103 pairs, whatever face was measured, and the conduction offsets on 40, many of them derived from measured gaps. They were 0.91 and 0.93 eV off (root mean square). Half of the valence offsets were within 0.38 eV, but 19 missed by over 1 eV, and the worst by 3.9 eV. Sorted afterwards, those with a face that is said to be made neutral by a partly filled plane, or with a warning of a field, did no better than predicting no change, and those with a gap of over 6 eV were about 1.2 eV off. The work and the dipole are unchecked. About a fifth of the library was added after this comparison: most of its magnets, ordered alloys and semimetals, every crystal of over 24 atoms, and those with Pr, Nd or a noble gas.", "properties": {"valence offset": {"bar": "missed, with a mean error in a change of 0.92 eV, against a bar of 0.35 and 1.76 for predicting no change", "least_change_taken_as_resolved": "0.95 eV"}, "conduction offset": {"bar": "missed, with a mean error in a change of 0.70 eV, against a bar of 0.35 and 1.42 for predicting no change", "least_change_taken_as_resolved": "0.95 eV"}}}, "known_limit": "Our DFT code often warns that a k-mesh, which is shifted off Γ, lacks the crystal's symmetry. For 107 bulk crystals with that warning, the HSE06 gaps were within 0.1 eV of VASP's. Its effect on the slabs is untested.", "warnings": ["Nothing tests how far the two crystals would react in time, or whether this interface could be grown. Other faces, endings or oxygen contents can give very different values."], "caution": "Some of these results are doubtful; see the notes after them.", "substrate": {"formula": "CaCd2P2", "space_group": "P-3m1", "lattice_lengths_A": [4.277, 4.277, 7.011], "face": "(0001)", "cells_in_the_ending": 1, "outer_planes_before_relaxing": "Cd, P at 0.9 Å, Ca at 2.5 Å", "on_the_relaxed_bare_face": "each element's outermost atom lies at a depth of 0.0 Å for Cd, 0.6 Å for P and 2.3 Å for Ca", "hse06_gap_eV": 1.62, "r2scan_rvv10_gap_without_spin_orbit_coupling_eV": 1.33, "spin_orbit_coupling_included": true, "bare_ionisation_energy_eV": 4.38, "bare_electron_affinity_eV": 2.76}, "film": {"formula": "Zr3GeO8", "space_group": "I-42m", "lattice_lengths_A": [5.009, 5.009, 10.454], "face": "(001)", "cells_in_the_ending": 1, "outer_planes_before_relaxing": "O₂, ZrGe at 0.9 Å, O₂ at 1.9 Å, O₂ at 2.6 Å", "on_the_relaxed_bare_face": "each element's outermost atom lies at a depth of 0.0 Å for O, 0.7 Å for Ge and 0.9 Å for Zr", "note": "The lattice lengths are the unstrained crystal's, and the bare levels the strained film's.", "hse06_gap_eV": 5.72, "r2scan_rvv10_gap_without_spin_orbit_coupling_eV": 4.57, "spin_orbit_coupling_included": true, "bare_ionisation_energy_eV": 8.64, "bare_electron_affinity_eV": 2.93}, "fit": "3 cells of Zr₃GeO₈(001) on 5 of CaCd₂P₂(0001), with [1-10] along [1-100], in 79.2 Å² and 244 atoms; the film is strained by +4.6% and +0.6% in the plane, and started at −1.4% along its normal", "values": {"valence_offset_eV": -4.56, "conduction_offset_eV": -0.46, "work_of_separation_J_per_m2": 0.52, "shortest_distance_across_A": 2.41, "interface_dipole_eV": -0.29, "alignment": "staggered (type II), with the lower conduction edge in Zr₃GeO₈ and the higher valence edge in CaCd₂P₂"}, "standard_errors": {}, "definitions": {"valence_offset_eV": "The film's valence edge less the substrate's.", "conduction_offset_eV": "The film's conduction edge less the substrate's.", "work_of_separation_J_per_m2": "The energy to part the interface into two relaxed slabs, with the film still strained.", "shortest_distance_across_A": "The shortest distance between an atom of the substrate and one of the film.", "interface_dipole_eV": "How far joining raises the film's levels against the substrate's, from where a common vacuum level puts them."}, "search": ["the learned potential PET-MAD, with D3's dispersion, relaxed 32 placings of 2 pairs of endings, and has a work of separation of 0.70 J/m² for this one", "CaCd₂P₂ ends, before relaxing and in one cell of its face, in Cd, P at 0.9 Å, Ca at 2.5 Å", "Zr₃GeO₈ ends, before relaxing and in one cell of its face, in O₂, ZrGe at 0.9 Å, O₂ at 1.9 Å, O₂ at 2.6 Å"], "other_endings": ["ranked 0.07 J/m² behind, while the films were nearly rigid, was the pair with Zr₃GeO₈ ending in O₂, Zr₂ at 1.0 Å, O₂ at 1.9 Å, O₂ at 2.6 Å", "only the first pair of endings had its film freed, so the others' values aren't given"], "bonding": "shortest distance across 2.41 Å (O–Cd, the film's atom first); contacts within 1.17 times their covalent radii and 0.7 Å of both atoms' shortest: O–Cd 2.5 per nm² at 2.41 Å, Zr–Cd 1.3 per nm² at 3.51 Å", "structure": {"cell_A": [[0.0, 7.409, 0.0], [-10.693, -3.704, 0.0], [0.0, 0.0, 61.44]], "symbols": "Cd P Ca P Cd Cd P Ca P Cd Cd P Ca P Cd Cd P Ca P Cd Cd P Ca P Cd Cd P Ca P Cd Cd P Ca P Cd Cd P Ca P Cd Cd P Ca P Cd Cd P Ca P Cd Cd P Ca P Cd Cd P Ca P Cd Cd P Ca P Cd Cd P Ca P Cd Cd P Ca P Cd Cd P Ca P Cd Cd P Ca P Cd Cd P Ca P Cd Cd P Ca P Cd Cd P Ca P Cd O O Zr Zr O O O O Zr Ge O O O O Zr Zr O O O O Zr Ge O O O O Zr Zr O O O O Zr Ge O O O O Zr Zr O O O O Zr Ge O O O O Zr Zr O O O O Zr Ge O O O O Zr Zr O O O O Zr Ge O O O O Zr Zr O O O O Zr Ge O O O O Zr Zr O O O O Zr Ge O O O O Zr Zr O O O O Zr Ge O O O O Zr Zr O O O O Zr Ge O O O O Zr Zr O O O O Zr Ge O O O O Zr Zr O O O O Zr Ge O O", "substrate_atoms": 100, "positions_from_the_learned_potential_A": [[-6.42, 1.24, 6.76], [-8.56, 2.47, 7.3], [-8.55, 0.0, 9.08], [-6.42, 1.24, 10.74], [-8.55, 2.47, 11.57], [-6.42, 1.23, 13.51], [-8.55, 2.47, 14.36], [-8.55, -0.0, 16.05], [-6.42, 1.23, 17.73], [-8.55, 2.47, 18.58], [-6.42, 1.23, 20.52], [-8.55, 2.47, 21.38], [-8.55, -0.0, 23.06], [-6.42, 1.23, 24.74], [-8.55, 2.47, 25.6], [-6.42, 1.23, 27.53], [-8.56, 2.47, 28.32], [-8.59, 0.01, 30.06], [-6.42, 1.21, 31.64], [-8.47, 2.49, 32.47], [-2.14, 1.24, 6.76], [-4.28, 2.47, 7.3], [-4.28, 0.0, 9.08], [-2.14, 1.24, 10.74], [-4.28, 2.47, 11.57], [-2.14, 1.23, 13.51], [-4.28, 2.47, 14.36], [-4.28, -0.0, 16.05], [-2.14, 1.23, 17.73], [-4.28, 2.47, 18.58], [-2.14, 1.23, 20.52], [-4.28, 2.47, 21.38], [-4.28, -0.0, 23.06], [-2.14, 1.23, 24.74], [-4.28, 2.47, 25.6], [-2.14, 1.23, 27.53], [-4.27, 2.47, 28.32], [-4.24, 0.01, 30.05], [-2.23, 1.24, 31.79], [-4.38, 2.49, 32.47], [-4.28, 4.94, 6.76], [-6.42, -1.23, 7.3], [-6.42, 3.71, 9.08], [-4.28, 4.94, 10.74], [-6.42, -1.23, 11.57], [-4.28, 4.94, 13.51], [-6.42, -1.23, 14.36], [-6.42, 3.7, 16.05], [-4.28, 4.94, 17.73], [-6.42, -1.23, 18.58], [-4.28, 4.94, 20.52], [-6.42, -1.23, 21.38], [-6.42, 3.7, 23.06], [-4.28, 4.94, 24.74], [-6.42, -1.23, 25.6], [-4.28, 4.94, 27.53], [-6.42, -1.24, 28.32], [-6.42, 3.68, 30.02], [-4.24, 4.93, 31.67], [-6.41, -1.26, 32.24], [-8.56, -2.47, 6.76], [-0.0, 2.47, 7.3], [-10.69, -3.7, 9.08], [-8.55, -2.47, 10.74], [-10.69, -1.23, 11.57], [-8.55, -2.47, 13.51], [-10.69, -1.23, 14.36], [0.0, 0.0, 16.05], [-8.55, -2.47, 17.73], [-10.69, -1.23, 18.58], [-8.55, -2.47, 20.52], [-10.69, -1.23, 21.38], [0.0, 0.0, 23.06], [-8.55, -2.47, 24.74], [-10.69, -1.23, 25.6], [-8.55, -2.47, 27.53], [-0.01, 2.47, 28.34], [-0.0, 7.41, 30.1], [-8.59, -2.47, 31.68], [-0.08, 2.46, 32.48], [-0.0, 4.94, 6.76], [-2.14, 6.18, 7.3], [-2.14, 3.71, 9.08], [-10.69, 1.24, 10.74], [-2.14, 6.17, 11.57], [-10.69, 1.23, 13.51], [-2.14, 6.17, 14.36], [-2.14, 3.7, 16.05], [-10.69, 1.23, 17.73], [-2.14, 6.17, 18.58], [-10.69, 1.23, 20.52], [-2.14, 6.17, 21.38], [-2.14, 3.7, 23.06], [-10.69, 1.23, 24.74], [-2.14, 6.17, 25.6], [-10.69, 1.23, 27.53], [-2.13, 6.17, 28.33], [-2.14, 3.7, 30.09], [-10.62, 1.24, 31.8], [-2.06, 6.17, 32.48], [-9.84, -2.86, 54.68], [-9.84, 1.08, 54.68], [-8.06, -2.74, 53.73], [-0.93, 0.97, 53.73], [-0.56, 2.82, 52.91], [-8.42, -0.89, 52.91], [-9.84, -3.02, 52.06], [-9.83, 1.24, 52.06], [-9.83, -0.89, 51.2], [-9.84, 2.82, 51.21], [-7.79, -0.9, 50.28], [-1.18, 2.82, 50.28], [-9.83, 0.55, 49.55], [-9.84, -2.32, 49.54], [-0.92, 0.97, 48.58], [-8.05, -2.74, 48.59], [-7.66, -0.9, 47.68], [-1.32, 2.82, 47.68], [-9.83, 0.68, 46.96], [-9.85, -2.46, 46.96], [-9.84, 2.82, 46.02], [-9.84, -0.89, 46.07], [-0.64, 2.81, 45.11], [-8.34, -0.88, 45.11], [-9.83, -3.16, 44.39], [-9.84, 1.38, 44.39], [-8.05, -2.74, 43.42], [-0.92, 0.96, 43.44], [-0.53, 2.81, 42.52], [-8.45, -0.88, 42.52], [-9.83, -3.02, 41.81], [-9.85, 1.25, 41.8], [-9.84, -0.89, 40.86], [-9.84, 2.82, 40.91], [-7.79, -0.77, 39.99], [-1.22, 2.83, 39.93], [-9.88, 0.49, 39.17], [-9.83, -2.37, 39.14], [-0.88, 0.71, 38.3], [-8.11, 4.34, 38.23], [-7.79, -1.13, 37.45], [-1.42, 2.54, 37.36], [-10.05, 0.46, 36.43], [-9.96, -2.79, 36.46], [-10.03, 2.5, 35.79], [-9.93, -1.16, 35.6], [-0.82, 2.5, 34.78], [-8.31, -1.11, 34.89], [-6.27, 0.85, 54.68], [-6.27, 4.79, 54.68], [-4.49, 0.96, 53.73], [-8.06, 0.97, 53.73], [-7.69, 2.82, 52.91], [-4.86, 2.82, 52.91], [-6.28, 0.69, 52.06], [-6.27, 4.94, 52.06], [-6.27, 2.81, 51.2], [-6.27, -0.89, 51.21], [-4.23, 2.81, 50.28], [-8.31, 2.82, 50.28], [-6.27, 4.25, 49.55], [-6.28, 1.38, 49.54], [-8.05, 0.97, 48.58], [-4.49, 0.96, 48.59], [-4.1, 2.81, 47.68], [-8.45, 2.82, 47.68], [-6.27, 4.38, 46.96], [-6.28, 1.25, 46.96], [-6.27, -0.89, 46.02], [-6.27, 2.82, 46.07], [-7.77, 2.81, 45.11], [-4.77, 2.83, 45.11], [-6.27, 0.55, 44.39], [-6.28, 5.09, 44.39], [-4.49, 0.97, 43.42], [-8.05, 0.96, 43.44], [-7.66, 2.81, 42.52], [-4.89, 2.82, 42.52], [-6.27, 0.68, 41.81], [-6.28, 4.95, 41.8], [-6.27, 2.82, 40.86], [-6.27, -0.89, 40.91], [-4.22, 2.9, 39.96], [-8.34, 2.83, 39.93], [-6.31, 4.2, 39.17], [-6.27, 1.35, 39.14], [-8.02, 0.72, 38.31], [-4.54, 0.67, 38.25], [-4.2, 2.57, 37.39], [-8.6, 2.53, 37.37], [-6.5, 4.14, 36.43], [-6.44, 0.95, 36.46], [-6.44, -1.17, 35.84], [-6.45, 2.54, 35.56], [-8.09, 2.52, 34.8], [-4.8, 2.55, 34.82], [-2.71, 4.55, 54.68], [-2.71, 1.08, 54.68], [-0.93, 4.67, 53.73], [-4.49, 4.67, 53.73], [-4.13, -0.89, 52.91], [-1.29, 6.52, 52.91], [-2.71, 4.39, 52.06], [-2.71, 1.24, 52.06], [-2.71, -0.89, 51.2], [-2.71, 2.82, 51.21], [-0.67, 6.51, 50.28], [-4.75, -0.88, 50.28], [-2.7, 0.55, 49.55], [-2.71, 5.09, 49.54], [-4.49, 4.67, 48.58], [-0.92, 4.67, 48.59], [-0.53, 6.51, 47.68], [-4.89, -0.88, 47.68], [-2.7, 0.68, 46.96], [-2.72, 4.95, 46.96], [-2.71, 2.82, 46.02], [-2.71, -0.89, 46.07], [-4.21, -0.9, 45.11], [-1.21, 6.53, 45.11], [-2.7, 4.25, 44.39], [-2.71, 1.38, 44.39], [-0.92, 4.67, 43.42], [-4.49, 4.67, 43.44], [-4.1, -0.9, 42.52], [-1.32, 6.53, 42.52], [-2.7, 4.38, 41.81], [-2.72, 1.25, 41.8], [-2.71, -0.89, 40.86], [-2.71, 2.82, 40.91], [-0.65, 6.61, 39.95], [-4.77, -0.85, 39.95], [-2.73, 0.49, 39.16], [-2.7, 5.04, 39.14], [-4.45, 4.41, 38.29], [-0.98, 4.36, 38.24], [-0.68, 6.28, 37.38], [-5.0, -1.16, 37.43], [-2.96, 0.46, 36.42], [-2.91, 4.62, 36.44], [-2.84, 2.5, 35.8], [-2.97, 6.24, 35.59], [-4.59, -1.16, 34.86], [-1.38, 6.24, 34.8]], "relaxed_positions_A": [[-6.42, 1.24, 6.76], [-8.56, 2.47, 7.3], [-8.55, 0.0, 9.08], [-6.42, 1.24, 10.74], [-8.55, 2.47, 11.57], [-6.42, 1.23, 13.51], [-8.55, 2.47, 14.36], [-8.55, -0.0, 16.05], [-6.42, 1.23, 17.73], [-8.55, 2.47, 18.58], [-6.42, 1.23, 20.52], [-8.55, 2.47, 21.38], [-8.55, -0.0, 23.06], [-6.42, 1.23, 24.74], [-8.55, 2.47, 25.6], [-6.42, 1.23, 27.53], [-8.55, 2.47, 28.37], [-8.58, 0.01, 30.06], [-6.42, 1.2, 31.81], [-8.49, 2.49, 32.48], [-2.14, 1.24, 6.76], [-4.28, 2.47, 7.3], [-4.28, 0.0, 9.08], [-2.14, 1.24, 10.74], [-4.28, 2.47, 11.57], [-2.14, 1.23, 13.51], [-4.28, 2.47, 14.36], [-4.28, -0.0, 16.05], [-2.14, 1.23, 17.73], [-4.28, 2.47, 18.58], [-2.14, 1.23, 20.52], [-4.28, 2.47, 21.38], [-4.28, -0.0, 23.06], [-2.14, 1.23, 24.74], [-4.28, 2.47, 25.6], [-2.14, 1.23, 27.53], [-4.28, 2.47, 28.37], [-4.25, 0.01, 30.06], [-2.21, 1.26, 31.85], [-4.35, 2.49, 32.48], [-4.28, 4.94, 6.76], [-6.42, -1.23, 7.3], [-6.42, 3.71, 9.08], [-4.28, 4.94, 10.74], [-6.42, -1.23, 11.57], [-4.28, 4.94, 13.51], [-6.42, -1.23, 14.36], [-6.42, 3.7, 16.05], [-4.28, 4.94, 17.73], [-6.42, -1.23, 18.58], [-4.28, 4.94, 20.52], [-6.42, -1.23, 21.38], [-6.42, 3.7, 23.06], [-4.28, 4.94, 24.74], [-6.42, -1.23, 25.6], [-4.28, 4.94, 27.53], [-6.42, -1.24, 28.39], [-6.42, 3.67, 30.04], [-4.23, 4.94, 31.77], [-6.41, -1.29, 32.28], [-8.56, -2.47, 6.76], [-0.0, 2.47, 7.3], [-10.69, -3.7, 9.08], [-8.55, -2.47, 10.74], [-10.69, -1.23, 11.57], [-8.55, -2.47, 13.51], [-10.69, -1.23, 14.36], [0.0, 0.0, 16.05], [-8.55, -2.47, 17.73], [-10.69, -1.23, 18.58], [-8.55, -2.47, 20.52], [-10.69, -1.23, 21.38], [0.0, 0.0, 23.06], [-8.55, -2.47, 24.74], [-10.69, -1.23, 25.6], [-8.55, -2.47, 27.53], [-0.01, 2.47, 28.38], [0.02, 7.4, 30.07], [-8.6, -2.47, 31.77], [-0.07, 2.48, 32.44], [-0.0, 4.94, 6.76], [-2.14, 6.18, 7.3], [-2.14, 3.71, 9.08], [-10.69, 1.24, 10.74], [-2.14, 6.17, 11.57], [-10.69, 1.23, 13.51], [-2.14, 6.17, 14.36], [-2.14, 3.7, 16.05], [-10.69, 1.23, 17.73], [-2.14, 6.17, 18.58], [-10.69, 1.23, 20.52], [-2.14, 6.17, 21.38], [-2.14, 3.7, 23.06], [-10.69, 1.23, 24.74], [-2.14, 6.17, 25.6], [-10.69, 1.23, 27.53], [-2.13, 6.17, 28.38], [-2.16, 3.7, 30.07], [-10.63, 1.25, 31.85], [-2.08, 6.18, 32.44], [-9.98, -3.08, 54.62], [-9.98, 0.89, 54.62], [-8.2, -2.95, 53.68], [-1.07, 0.76, 53.68], [-0.71, 2.61, 52.86], [-8.56, -1.09, 52.86], [-9.98, -3.22, 52.0], [-9.98, 1.02, 52.01], [-9.98, -1.07, 51.13], [-9.98, 2.6, 51.18], [-7.94, -1.14, 50.25], [-1.33, 2.56, 50.25], [-9.98, 0.39, 49.44], [-9.98, -2.46, 49.48], [-1.1, 1.05, 48.53], [-8.17, -2.65, 48.53], [-7.8, -0.82, 47.64], [-1.46, 2.89, 47.64], [-9.98, 0.77, 46.88], [-9.98, -2.38, 46.91], [-9.98, 2.94, 45.96], [-9.98, -0.81, 46.04], [-0.79, 2.86, 45.08], [-8.48, -0.85, 45.09], [-9.98, -3.01, 44.3], [-9.98, 1.54, 44.33], [-8.24, -2.35, 43.38], [-1.04, 1.36, 43.38], [-0.68, 3.19, 42.48], [-8.6, -0.52, 42.5], [-9.98, -2.61, 41.74], [-9.98, 1.63, 41.73], [-9.98, -0.52, 40.81], [-9.98, 3.21, 40.89], [-7.93, -0.4, 39.98], [-1.35, 3.27, 39.95], [-9.99, 0.84, 39.13], [-9.98, -2.0, 39.1], [-1.02, 1.02, 38.21], [-8.25, 4.71, 38.19], [-7.79, -0.81, 37.43], [-1.49, 2.89, 37.38], [-10.01, 0.78, 36.44], [-9.97, -2.45, 36.45], [-10.03, 2.83, 35.73], [-9.95, -0.83, 35.57], [-0.88, 2.83, 34.82], [-8.31, -0.79, 34.88], [-6.42, 0.63, 54.62], [-6.42, 4.59, 54.62], [-4.64, 0.76, 53.68], [-8.2, 0.76, 53.68], [-7.84, 2.61, 52.86], [-5.0, 2.61, 52.86], [-6.42, 0.49, 52.0], [-6.42, 4.72, 52.01], [-6.42, 2.63, 51.13], [-6.42, -1.1, 51.18], [-4.37, 2.56, 50.25], [-8.46, 2.56, 50.25], [-6.42, 4.1, 49.44], [-6.42, 1.25, 49.48], [-8.23, 1.05, 48.53], [-4.6, 1.05, 48.53], [-4.24, 2.89, 47.64], [-8.59, 2.89, 47.64], [-6.42, 4.48, 46.88], [-6.42, 1.32, 46.91], [-6.42, -0.77, 45.97], [-6.42, 2.89, 46.04], [-7.92, 2.86, 45.08], [-4.92, 2.86, 45.08], [-6.42, 0.69, 44.3], [-6.42, 5.25, 44.33], [-4.67, 1.36, 43.38], [-8.16, 1.36, 43.38], [-7.81, 3.19, 42.48], [-5.02, 3.19, 42.48], [-6.41, 1.1, 41.76], [-6.42, 5.34, 41.72], [-6.42, 3.19, 40.81], [-6.42, -0.48, 40.9], [-4.36, 3.27, 39.95], [-8.48, 3.26, 39.94], [-6.42, 4.55, 39.12], [-6.41, 1.72, 39.12], [-8.15, 1.04, 38.23], [-4.68, 1.03, 38.22], [-4.21, 2.88, 37.38], [-8.64, 2.88, 37.38], [-6.44, 4.47, 36.41], [-6.43, 1.29, 36.47], [-6.43, -0.81, 35.76], [-6.43, 2.86, 35.53], [-8.08, 2.82, 34.83], [-4.78, 2.83, 34.83], [-2.85, 4.33, 54.62], [-2.85, 0.89, 54.62], [-1.07, 4.46, 53.68], [-4.64, 4.46, 53.68], [-4.27, -1.09, 52.86], [-1.43, 6.31, 52.86], [-2.85, 4.19, 52.0], [-2.85, 1.02, 52.01], [-2.85, -1.07, 51.13], [-2.85, 2.6, 51.18], [-0.81, 6.27, 50.25], [-4.9, -1.14, 50.25], [-2.85, 0.39, 49.44], [-2.85, 4.95, 49.48], [-4.67, 4.76, 48.53], [-1.04, 4.76, 48.53], [-0.68, 6.59, 47.64], [-5.03, -0.82, 47.64], [-2.85, 0.77, 46.88], [-2.85, 5.03, 46.91], [-2.85, 2.94, 45.96], [-2.85, -0.81, 46.04], [-4.35, -0.85, 45.09], [-1.35, 6.56, 45.08], [-2.85, 4.39, 44.3], [-2.85, 1.54, 44.33], [-1.1, 5.06, 43.38], [-4.6, 5.06, 43.38], [-4.24, -0.52, 42.49], [-1.46, 6.89, 42.48], [-2.85, 4.8, 41.74], [-2.85, 1.63, 41.73], [-2.85, -0.52, 40.81], [-2.85, 3.21, 40.89], [-0.79, 6.98, 39.95], [-4.9, -0.4, 39.98], [-2.85, 0.85, 39.13], [-2.85, 5.41, 39.1], [-4.58, 4.72, 38.2], [-1.12, 4.72, 38.21], [-0.67, 6.6, 37.38], [-5.06, -0.81, 37.43], [-2.86, 0.78, 36.44], [-2.89, 4.96, 36.45], [-2.83, 2.83, 35.73], [-2.92, 6.58, 35.56], [-4.55, -0.8, 34.87], [-1.29, 6.53, 34.82]], "largest_force_eV_per_A": 0.01}, "notes_on_the_results": {"warnings": ["The slab of Zr₃GeO₈ carries a field, by which its levels are put 0.22 eV lower at the interface than in its middle. The values are less sure for that.", "In the slab of Zr₃GeO₈, the elements' potentials have shifted from the bulk's by amounts that differ by 0.29 eV, and their mean places its edges.", "In the joined cell, through much of the slab of Zr₃GeO₈, some distances between neighbours have changed by about 0.3 Å beyond any strain, so it may no longer have the structure that is named.", "The film is thin, and has vacuum above it, so one under an electrode could keep more polarisation. Where the cell is wide enough, it may have lost its field by splitting into columns that are polarised in opposite directions, in a pattern that depends on the cell and can differ between the joined cell and the film alone. The comparison with measurements had nearly rigid films, and doesn't test a freed one.", "The pairs of endings were ranked with nearly rigid films, and another could come first if its film were freed too. The standard errors don't allow for that, or for a tie."]}, "run_times": ["structure search with the learned potential PET-MAD and D3 (244 atoms): 1,068 s on 16 vCPUs (AMD EPYC).", "r²SCAN+rVV10 potentials and edges of a bulk crystal in our DFT code, 2 runs (5 to 12 atoms): 6 to 9 s each on 16 vCPUs (AMD EPYC, Intel Xeon).", "HSE06 band edges of a bulk crystal in our DFT code, 2 runs (5 to 12 atoms): 10 to 13 s each on 16 vCPUs (AMD EPYC).", "r²SCAN+rVV10 relaxation of a slab in our DFT code, 5 runs (100 to 244 atoms): 101 to 1,436 s each on 16 vCPUs (Intel Xeon).", "r²SCAN+rVV10 single point of a slab in our DFT code, 5 runs (100 to 244 atoms): 115 to 638 s each on 16 vCPUs (Intel Xeon).", "r²SCAN+rVV10 single point of a slab in our DFT code, 2 runs (244 atoms): 278 to 349 s each on 32 vCPUs (Intel Xeon).", "r²SCAN+rVV10 single point of a slab in our DFT code, 3 runs (100 to 144 atoms): 109 to 150 s each on 16 vCPUs (Intel Xeon).", "potentials and band edges of a bulk crystal in our DFT code, in r²SCAN+rVV10, 2 runs (5 to 12 atoms): 9 to 12 s each on 16 vCPUs (Intel Xeon).", "r²SCAN+rVV10 relaxation of a slab in our DFT code, by its own optimiser, 2 runs (144 to 244 atoms): 62 to 430 s each on 32 vCPUs (Intel Xeon).", "HSE06 band edges of CaCd₂P₂, at listed points and over the zone, in our DFT code (5 atoms): 14 s on 16 vCPUs (AMD EPYC).", "HSE06 band edges of Zr₃GeO₈, at listed points and over the zone, in our DFT code (12 atoms): 20 s on 16 vCPUs (AMD EPYC)."]}